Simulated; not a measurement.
{"formula": "Pb2As2Po5", "space_group": "P-3m1", "property": "plasma frequency and Fermi velocity", "method": {"name": "r²SCAN+rVV10", "program": "The DFT code and BoltzTraP2 26.3.1", "known_error": "In our tests on 28 metals, its plasma frequencies missed the measured ones by 13% in the median and were mostly too high, most of all in the magnets Fe and FeSn, at 1.7 and 2.6 times the measured."}, "notes": ["The remaining notes are on the crystal's structure and ground state.", "Nearly all the compounds of Po from which the hull is built are copies of like elements' compounds, so a missing competing phase is likelier than usual."], "caution": "Some of these results are doubtful; see the notes after them.", "values": {"plasma_frequency_eV": null, "rms_fermi_velocity_1e5_m_per_s": null, "resistivity_times_mean_free_path_1e-16_ohm_m2": null}, "structure": {"cell": {"a": 4.391, "c": 17.511}, "sites": [["Pb", "2d", "1/3", "2/3", 0.1184], ["As", "2c", 0, 0, 0.3396], ["Po", "1a", 0, 0, 0], ["Po", "2d", "1/3", "2/3", 0.426], ["Po", "2d", "1/3", "2/3", 0.7639]], "relaxed_in": "r²SCAN+rVV10", "starting_structure": "a guess, made by putting other elements into a structure that a learned potential had relaxed, and scaling its cell"}, "ground_state": {"method": "r²SCAN+rVV10", "program": "dft", "energy_above_hull_meV_per_atom": 85, "magnetic_order": "none"}, "notes_on_the_results": {"notes": ["BoltzTraP2 interpolated the bands from 1554 irreducible k-points. The sums over the Fermi surface are at 300 K, without spin–orbit coupling. The plasma frequency is Drude's, unscreened. All electrons are taken to have one mean free path λ, which isn't calculated. Correlations that make electrons heavier are left out. The figures below failed a check, so they are only a guide, and aren't given as values.", "The plasma frequency is 0.23 eV in all directions. The root-mean-square velocity is 4.50 × 10⁵ m/s. On their own k-mesh, these sums have 0.003 states per eV and atom at the Fermi level.", "The resistivity times λ is 4200 × 10⁻¹⁶ Ω m² in the ab plane and 4300 along c, with a harmonic mean of 4300. A product of over 999 isn't given as a value, since it is only rough, and the k-mesh's noise can make it far too low.", "With under 0.02 states per eV and atom at the Fermi level the sums are unsure, since the k-meshes may miss or misjudge such small pockets of carriers.", "The remaining notes are on the crystal's structure and ground state.", "The ground state's bands, in r²SCAN+rVV10, touch or overlap only slightly, and that functional can close a real gap.", "Spin–orbit coupling takes the ground state's density of states at the Fermi level from 0.00 to 0.06 per eV per atom."]}, "run_times": {"this_property": ["r²SCAN+rVV10 single point with band energies, 9 runs (9 atoms, 225 k-points): from 16 s (bands at 38 k-points) to 17 min (bands at 1,554 k-points) on 16 vCPUs (Intel Xeon), summing to 24 min.", "BoltzTraP2, band interpolation and Boltzmann transport, 5 runs (9 atoms): from 2 s (3 bands, 38 irreducible k-points) to 19 s (4 bands, 1,554 irreducible k-points) on 4 vCPUs (AMD EPYC), summing to 34 s.", "Together these used 6.5 vCPU-hours."]}}